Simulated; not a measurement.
{"property": "how strain changes a point defect's energies", "host": "wurtzite ZnO", "formula": "ZnO", "defect": "N on a site of O paired with a vacancy of O", "symbol": "N_O–v_O", "method": "Plane-wave PAW DFT, in a supercell of 300 sites with one k-point at Γ, Gaussian smearing of 0.01 eV and no symmetry, at 0 K and without vibrations, dispersion or spin–orbit coupling. Each charge starts from its own lowest site, structure and spin, which a search of many sites, rebonded shapes and random moves had found in r²SCAN and HSE06, without strain and with an older build. HSE06 relaxed the atoms to 0.005 eV/Å without strain, and to 0.01 at each strain of the series. DD-r²SCAN and r²SCAN each moved the atoms again, without strain. Each method has its own lattice and elastic constants, and its cutoff's middle is 510 eV in HSE06, 570 eV in DD-r²SCAN and 570 eV in r²SCAN. DD-r²SCAN is a dielectric-dependent global hybrid on r²SCAN, whose 23.1% of exact exchange is the inverse of r²SCAN's optical permittivity. Each relaxed cell was searched for lower electronic states, with an open shell's net spin held. A strained one starts from the unstrained structure and magnetic order, so another form may come lower under strain. Dipoles come from the stress less the perfect supercell's, averaged over the defect's own symmetry. Charged formation energies have Kumagai and Oba's correction, with r²SCAN's static permittivity and its slope in the strain. Their dipoles take the band edge's own slope, in place of the program's estimated offset.", "known_error": "Against measurements, and as a share of their mean size, HSE06 missed the volumes of 12 dopants in Si, Ge, GaAs and diamond by 20% on average, the pressure shifts of 16 levels in Si, Ge, GaAs and InP by 19%, and the traceless dipoles of 6 defects in Si and diamond by 26%, with every clear sign right. Most of those levels' shifts are largely the band's own. No other host was checked, and so no oxide or nitride.", "definitions": "Strain and stress are positive in tension. The conventional cell's a lies along x and its b in the plane of x and y, and tensors are listed as xx, yy, zz, yz, xz and xy. The elastic dipole is minus the formation energy's slope in the strain, with the atoms' chemical potentials fixed. The relaxation volume is that energy's slope in the pressure, where 1 Å³ is 6.24 meV/GPa. It's the crystal's change of volume at a fixed number of sites. An atom's listed neighbours are only its nearest, and may leave out bonds that are over about a tenth longer. So these volumes and the series leave out the new site that a vacancy's atom may take elsewhere, which its formation volume and enthalpy would include. A charged defect's values depend on where its electrons go, and have the Fermi level tied to the valence band's top unless they name the conduction band. Where a strain splits either edge, dipoles and slopes take its mean, while the series takes the highest valence state and the lowest conduction one. Under biaxial strain the crystal is a film on the named plane with a free face, and under uniaxial stress a bar along the named direction with free sides, both by linear elasticity. Slopes are for the printed orientation under each equivalent plane or direction. The series takes at each sign the one that lowers the energy most, as if the defect could turn. Each charge is oriented and turned by itself, so the difference of two charges' printed slopes needn't be a level's. The values hold only for the printed form and its copies under the host's symmetry. Any form on an unlike site or along an unlike bond (basal instead of along c, or the reverse) wasn't strained, though it can lie close in energy and have slopes of the other sign.", "notes": [], "host_crystal": {"space_group": "P6_3mc", "a_b_c_Å": {"HSE06": [3.249, 3.249, 5.221], "DD-r²SCAN": [3.226, 3.226, 5.176], "r²SCAN": [3.236, 3.236, 5.211]}, "volume_per_atom_Å3": {"HSE06": 11.94, "DD-r²SCAN": 11.66, "r²SCAN": 11.81}, "bulk_modulus_GPa": {"HSE06": 145, "DD-r²SCAN": 158, "r²SCAN": 150}, "elastic_constants_in_HSE06_GPa": {"C11": 213, "C12": 121, "C13": 105, "C33": 219, "C44": 43, "C66": 46}, "band_gap_eV": {"HSE06": 2.52, "DD-r²SCAN": 3.41, "r²SCAN": 1.26}, "gap_under_pressure_meV_per_GPa": {"HSE06": 16.1, "DD-r²SCAN": 15.4, "r²SCAN": 10.3}, "dipole_to_add_per_unit_charge_for_the_conduction_band_in_HSE06_eV": [1.6, 1.6, 3.6, 0.0, 0.0, 0.0]}, "states": [{"charge": 2, "net_spin_μB": 1, "structure_in_HSE06": {"point_group_within_0.04_Å": "m", "in_words": "One N has 4 Zn at 1.89 to 2.08 Å, and lies on a site of O, which in the perfect crystal has 4 neighbours at a mean 1.98 Å. A site of O, which in the perfect crystal has 4 neighbours at a mean 1.98 Å, is empty, with 4 Zn at 2.42 to 2.55 Å from its middle. The host's other largest moves are Zn by 0.56 Å, Zn by 0.49 Å, Zn by 0.48 Å and Zn by 0.44 Å. The largest moments, in μB, are 0.62 on N.", "nearest_atoms_Å": ["N 0.78 -0.45 1.29", "Zn 1.21 -0.70 -0.53", "Zn -0.80 0.47 1.97", "Zn 0.90 -2.39 2.03", "Zn 2.52 0.42 2.03", "Zn -0.78 2.78 -0.48", "Zn -2.80 -0.71 -0.48", "Zn -0.78 0.45 -3.83"]}, "Bader_charges_and_volumes_in_HSE06": "N -1.21 e and 15.0 Å³; the perfect host's O -1.31 e and 13.4 Å³; the perfect host's Zn +1.31 e and 10.4 Å³", "elastic_dipole_eV": {"HSE06": [15.5, 13.4, 12.6, 0.4, -0.7, -1.8], "DD-r²SCAN": [16.4, 14.2, 13.4, 0.5, -0.9, -1.9], "r²SCAN": [14.8, 12.8, 12.4, 0.4, -0.6, -1.7]}, "relaxation_volume_Å3": {"HSE06": 15.3, "DD-r²SCAN": 14.8, "r²SCAN": 14.2}, "relaxation_volume_with_the_Fermi_level_at_the_conduction_band_Å3": {"HSE06": 20.4, "DD-r²SCAN": 19.8, "r²SCAN": 17.5}, "slopes_of_the_formation_energy": {"meV_per_%_of_biaxial_strain": {"(0 0 1)": {"HSE06": -169, "DD-r²SCAN": -169, "r²SCAN": -150}}, "meV_per_%_of_strain_under_uniaxial_stress": {"[1 0 0], [0 1 0]": {"HSE06": -63, "DD-r²SCAN": -62, "r²SCAN": -54}, "[1 1 0]": {"HSE06": -17, "DD-r²SCAN": -14, "r²SCAN": -11}}}}, {"charge": 1, "net_spin_μB": 0, "structure_in_HSE06": {"point_group_within_0.1_Å": "m", "in_words": "One N has 4 Zn at 1.86 to 1.94 Å, and lies on a site of O, which in the perfect crystal has 4 neighbours at a mean 1.98 Å. A site of O, which in the perfect crystal has 4 neighbours at a mean 1.98 Å, is empty, with 4 Zn at 2.40 to 2.55 Å from its middle. The host's other largest moves are Zn by 0.56 Å, Zn by 0.47 Å, Zn by 0.47 Å and Zn by 0.42 Å.", "nearest_atoms_Å": ["N 0.80 -0.46 1.31", "Zn 1.16 -0.67 -0.51", "Zn -0.76 0.44 1.93", "Zn 2.40 0.44 1.95", "Zn 0.81 -2.29 1.95", "Zn -0.79 2.77 -0.49", "Zn -2.80 -0.70 -0.49", "Zn -0.79 0.45 -3.86"]}, "Bader_charges_and_volumes_in_HSE06": "N -1.53 e and 14.8 Å³", "elastic_dipole_eV": {"HSE06": [12.6, 12.2, 9.7, 0.4, -0.7, -0.3], "DD-r²SCAN": [13.2, 12.8, 10.0, 0.4, -0.8, -0.4], "r²SCAN": [12.4, 12.0, 9.9, 0.4, -0.7, -0.4]}, "relaxation_volume_Å3": {"HSE06": 12.6, "DD-r²SCAN": 12.1, "r²SCAN": 12.1}, "relaxation_volume_with_the_Fermi_level_at_the_conduction_band_Å3": {"HSE06": 15.2, "DD-r²SCAN": 14.6, "r²SCAN": 13.8}, "slopes_of_the_formation_energy": {"meV_per_%_of_biaxial_strain": {"(0 0 1)": {"HSE06": -156, "DD-r²SCAN": -157, "r²SCAN": -143}}, "meV_per_%_of_strain_under_uniaxial_stress": {"[1 0 0], [0 1 0]": {"HSE06": -47, "DD-r²SCAN": -46, "r²SCAN": -41}, "[1 1 0]": {"HSE06": -38, "DD-r²SCAN": -36, "r²SCAN": -31}}}}, {"charge": -1, "net_spin_μB": 0, "structure_in_HSE06": {"point_group_within_0.1_Å": "m", "in_words": "One N has 4 Zn at 1.91 to 1.94 Å, and lies on a site of O, which in the perfect crystal has 4 neighbours at a mean 1.98 Å. A site of O, which in the perfect crystal has 4 neighbours at a mean 1.98 Å, is empty, with 4 Zn at 1.75 to 1.95 Å from its middle.", "nearest_atoms_Å": ["N 0.80 0.46 -1.28", "Zn -2.24 0.36 1.83", "Zn -0.81 -2.12 1.83", "Zn 0.71 0.41 1.80", "Zn -0.77 -0.44 -0.67", "Zn 2.40 -0.43 -0.72", "Zn 0.82 2.29 -0.72", "Zn 0.81 0.47 -3.21"]}, "Bader_charges_and_volumes_in_HSE06": "N -1.54 e and 14.2 Å³", "elastic_dipole_eV": {"HSE06": [-6.3, -6.6, -4.3, 0.2, 0.4, 0.3], "DD-r²SCAN": [-7.8, -8.1, -6.1, 0.2, 0.4, 0.3], "r²SCAN": [-8.3, -8.6, -6.9, 0.3, 0.5, 0.3]}, "relaxation_volume_Å3": {"HSE06": -6.3, "DD-r²SCAN": -7.4, "r²SCAN": -8.4}, "relaxation_volume_with_the_Fermi_level_at_the_conduction_band_Å3": {"HSE06": -8.9, "DD-r²SCAN": -9.9, "r²SCAN": -10.1}, "slopes_of_the_formation_energy": {"meV_per_%_of_biaxial_strain": {"(0 0 1)": {"HSE06": 87, "DD-r²SCAN": 97, "r²SCAN": 99}}, "meV_per_%_of_strain_under_uniaxial_stress": {"[1 0 0], [1 1 0]": {"HSE06": 22, "DD-r²SCAN": 24, "r²SCAN": 23}, "[0 1 0]": {"HSE06": 30, "DD-r²SCAN": 32, "r²SCAN": 32}}}}], "levels": [{"transition": "(+2/+1)", "notes": ["In r²SCAN it lies outside the gap."], "above_the_valence_band_eV": {"HSE06": 0.58, "DD-r²SCAN": 1.06, "r²SCAN": -0.1}, "growth_of_its_distance_from_the_valence_band_meV_per_GPa": {"HSE06": -16, "DD-r²SCAN": -17, "r²SCAN": -13}, "growth_of_its_distance_from_the_conduction_band_meV_per_GPa": {"HSE06": 32, "DD-r²SCAN": 33, "r²SCAN": 23}}, {"transition": "(+1/-1)", "notes": ["These charges' lowest forms are different centres, on unlike sites, along unlike axes or with their parts exchanged. So this level and its shifts hold only if the defect can move from one to the other."], "above_the_valence_band_eV": {"HSE06": 2.19, "DD-r²SCAN": 2.53, "r²SCAN": 1.08}, "growth_of_its_distance_from_the_valence_band_meV_per_GPa": {"HSE06": -59, "DD-r²SCAN": -61, "r²SCAN": -64}, "growth_of_its_distance_from_the_conduction_band_meV_per_GPa": {"HSE06": 75, "DD-r²SCAN": 76, "r²SCAN": 75}}], "agreement_of_the_methods": "Each of the defect's volumes and slopes has 3 methods. Of the 19 that aren't close to zero, they agree on every sign, and their range is a median 12% of the largest size. They agree on the order of the charges' volumes.", "series_in_HSE06": {"hydrostatic_pressure": {"volume_change_%": [-1.5, 0.0, 1.5], "pressure_GPa": [2.25, 0.0, -2.1], "band_gap_eV": [2.559, 2.524, 2.489], "charge_+2": {"change_in_formation_energy_meV": [205, 0, -207], "the_same_at_the_conduction_band_meV": [274, 0, -277], "mean_distance_from_N_to_its_4_nearest_Zn_Å": [1.988, 2.0, 2.013], "mean_distance_from_an_empty_site_of_O_to_its_neighbours_Å": [2.441, 2.473, 2.504]}, "charge_+1": {"change_in_formation_energy_meV": [169, 0, -173], "the_same_at_the_conduction_band_meV": [204, 0, -208], "mean_distance_from_N_to_its_4_nearest_Zn_Å": [1.908, 1.914, 1.921], "mean_distance_from_an_empty_site_of_O_to_its_neighbours_Å": [2.428, 2.463, 2.496]}, "charge_-1": {"change_in_formation_energy_meV": [-98, 0, 73], "mean_distance_from_N_to_its_4_nearest_Zn_Å": [1.913, 1.919, 1.925], "mean_distance_from_an_empty_site_of_O_to_its_neighbours_Å": [1.779, 1.817, 1.861]}, "(+2/+1)_above_the_valence_band_eV": [0.542, 0.577, 0.611], "(+1/-1)_between_different_centres_above_the_valence_band_eV": [2.054, 2.188, 2.311]}, "biaxial_strain_on_(0 0 1)": {"strain_%": [-2.0, -1.0, 0.0, 1.0, 2.0], "stress_GPa": [-4.88, -2.39, 0.0, 2.27, 4.43], "volume_change_per_unit_strain": 1.04, "band_gap_eV": [2.508, 2.519, 2.524, 2.523, 2.516], "rise_of_the_valence_top_beyond_its_mean_slope_meV": [2, 1, 0, 1, 3], "charge_+2": {"change_in_formation_energy_meV": [293, 158, 0, -179, -378], "the_same_at_the_conduction_band_meV": [261, 147, 0, -181, -394], "mean_distance_from_N_to_its_4_nearest_Zn_Å": [1.979, 1.989, 2.0, 2.013, 2.026], "mean_distance_from_an_empty_site_of_O_to_its_neighbours_Å": [2.427, 2.45, 2.473, 2.496, 2.518]}, "charge_+1": {"change_in_formation_energy_meV": [276, 147, 0, -164, -341], "the_same_at_the_conduction_band_meV": [259, 142, 0, -165, -349], "mean_distance_from_N_to_its_4_nearest_Zn_Å": [1.903, 1.908, 1.914, 1.921, 1.929], "mean_distance_from_an_empty_site_of_O_to_its_neighbours_Å": [2.412, 2.437, 2.463, 2.488, 2.513]}, "charge_-1": {"change_in_formation_energy_meV": [-205, -95, 0, 77, 130], "mean_distance_from_N_to_its_4_nearest_Zn_Å": [1.906, 1.912, 1.919, 1.928, 1.938], "mean_distance_from_an_empty_site_of_O_to_its_neighbours_Å": [1.782, 1.797, 1.817, 1.842, 1.872]}, "(+2/+1)_above_the_valence_band_eV": [0.56, 0.567, 0.577, 0.593, 0.613], "(+1/-1)_between_different_centres_above_the_valence_band_eV": [1.948, 2.067, 2.188, 2.308, 2.424]}, "uniaxial_stress_along_[1 0 0]_unless_another_is_named": {"strain_%": [-1.0, 0.0, 1.0], "stress_GPa": [-1.33, 0.0, 1.3], "volume_change_per_unit_strain": 0.29, "band_gap_eV": [2.506, 2.524, 2.507], "rise_of_the_valence_top_beyond_its_mean_slope_meV": [17, 0, 16], "charge_+2": {"direction": ["[1 1 0]", null, "[1 0 0]"], "change_in_formation_energy_meV": [48, 0, -34], "the_same_at_the_conduction_band_meV": [11, 0, -69], "mean_distance_from_N_to_its_4_nearest_Zn_Å": [1.997, 2.0, 2.004], "mean_distance_from_an_empty_site_of_O_to_its_neighbours_Å": [2.467, 2.473, 2.48]}, "charge_+1": {"direction": ["[1 1 0]", null, "[1 0 0]"], "change_in_formation_energy_meV": [52, 0, -33], "the_same_at_the_conduction_band_meV": [34, 0, -50], "mean_distance_from_N_to_its_4_nearest_Zn_Å": [1.913, 1.914, 1.916], "mean_distance_from_an_empty_site_of_O_to_its_neighbours_Å": [2.456, 2.463, 2.47]}, "charge_-1": {"direction": ["[0 1 0]", null, "[1 0 0]"], "change_in_formation_energy_meV": [-48, 0, 5], "mean_distance_from_N_to_its_4_nearest_Zn_Å": [1.918, 1.919, 1.922], "mean_distance_from_an_empty_site_of_O_to_its_neighbours_Å": [1.811, 1.817, 1.824]}, "(+2/+1)_above_the_valence_band_eV": [0.582, 0.577, 0.579], "(+1/-1)_between_different_centres_above_the_valence_band_eV": [2.138, 2.188, 2.207]}}, "run_times": ["HSE06 relaxation and search for lower states of the perfect supercell, in the DFT code (300 atoms): 42 s on one H200.", "HSE06 relaxation and search for lower states, in the DFT code, 3 runs (299 atoms): 46 to 70 s each on one H200.", "HSE06 relaxations and searches for lower states under strain of the perfect supercell, in the DFT code, 5 runs (300 atoms): 83 to 149 s each on one H200.", "HSE06 relaxations and searches for lower states under strain, in the DFT code, 3 runs (299 atoms): 301 to 352 s each on one H200.", "DD-r²SCAN relaxation and search for lower states of the perfect supercell, in the DFT code (300 atoms): 66 s on one H200.", "DD-r²SCAN relaxation and search for lower states, in the DFT code, 3 runs (299 atoms): 63 to 85 s each on one H200.", "r²SCAN relaxation and search for lower states of the perfect supercell, in the DFT code (300 atoms): 86 s on 32 vCPUs (AMD EPYC).", "r²SCAN relaxation and search for lower states, in the DFT code, 3 runs (299 atoms): 121 to 219 s each on 32 vCPUs (AMD EPYC, Intel Xeon)."]}